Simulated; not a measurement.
{"series": "Thermal ALD on IrSi(011) with SiHCl3 and then H2", "what_changes": "the metal's precursor", "about": "These values are gathered from the members' own records, and the series may have further members that aren't given here. A pair of members is compared in the methods that have both. The methods disagree on it if two put it in opposite orders, each by more than any stated margin, and it's otherwise too close to tell if one is within that margin. Signs are counted likewise. A percentage is null where the mean size is within the margin. Agreement between methods doesn't show that they're right.", "quantities": [{"quantity": "the lowest temperature at which the film grows, limited or not, in K"}, {"quantity": "the lowest temperature at which the precursor by itself goes on depositing its metal, or a carbide, nitride, oxide or phosphide of it, in K", "methods_and_checks": ["Our own mean-field simulations of thermal ALD on one face of the film, every 25 °C from 50 to 650 °C, with rate constants from plane-wave DFT: rev-vdW-DF2's structures and vibrations, and each functional's single points. Doses are 10 Pa of the precursor for 2 s and 100 Pa of each co-reactant for 10 s. optB88-vdW is close kin to rev-vdW-DF2, and RPBE has no dispersion, which can give a molecule a false barrier to landing. The model has only the film's own surface and buries free carbon only where a quantity says so, so it can miss the decomposition that ends a real window. It assumes that by-products never return, so that an uphill cycle can run, that a dose of Si or B limits itself, and that just one layer of a compound film can react in a cycle, and mixes freely. It also assumes that H and a co-reactant's own species don't crowd the precursor's, though in DFT's layers they do. Many windows rest on that, so a note gives rev-vdW-DF2's value with shared crowding where it differs. Each cycle has its own list of steps, whose choice can change a carbon-bearing precursor's growth hundreds of times, and decide whether there is any. A full layer can jam, since a step's products need their whole size in it, which can give a false lack of growth. Growth can be very sensitive to those sizes: making one residue 7% smaller cut one cycle's a hundredfold, and giving fragments that differ only in H their own sizes, in place of one, moved some onsets by over 200 K, in several functionals alike. Growth counts as the film's where it's near its composition, the precursor doesn't go on depositing with its residues, and no one foreign solid stays favoured, with over one atom a nm² of its foreign elements on the face, through all the doses (in unlimited growth, the precursor's) of the last cycle, or of most of the last ones where they swing. One usually is after some dose, so a real film may be impure. Growth doesn't count as self-limited where a longer dose of the precursor, or of a co-reactant with Al or Zn, was found to raise the deposit steeply, to several layers. All four functionals put every checked deposition from a halide, a carbonyl or RuO4 too far uphill, by about half of its enthalpy's mean size, so a lack of growth, or etching, may be false even where they agree. This model missed our pass mark against published processes (70% of each outcome right, and temperatures within 50 K, better than guessing their median and 75% in order). So did an earlier version, whose cases guided its changes. It ran at its own doses, on flat faces, and is fitted to no case, but wasn't built blind to any. Growth counted, self-limited or not, at any temperature that the paper tried, unless one foreign solid stayed favoured. The figures are rev-vdW-DF2's. Its new cases are too few for a pass. Of 6 processes that grew the metal, it grew it in 3, but all of those are just old cases with one more dose. In 6 that grew an oxide or a nitride, it grew no metal, but nothing else either. For 7 precursors, its temperatures of decomposition were a mean 219 K from the published ones (42% of the absolute temperature; +162 K with its sign), or 120 K (23%; +40 K) if their carbon can become graphite, against 85 K for guessing their median. Many of the published ones are only upper bounds, and one is disputed. On the old cases, which are no test of the changes, it grew the metal in 19 of the 24 that did (RPBE in 4, and rev-vdW-DF2 in 2 if every adsorbate crowds every other), and wrongly in 3 of the 11 that didn't. It was off by 78 K (16%; +58 K) in 18 lowest reported temperatures of growth, against 47 K for guessing, and by 267 K (50%; +255 K) in 8 of decomposition, or 126 K (24%; +37 K) with graphite, against 86 K. Temperatures outside 50 to 650 °C count as those ends, and without graphite 9 of the 15 precursors didn't decompose below 650 °C. Most of the processes that grew the metal burn the ligands of Ru, Rh or Ir, and none confirms the model's growth from a chloride, or of a silicide or an aluminide. The model also missed our pass mark on published processes for Co, Cu, Ni, Pt, W and four nitrides, with no silicide or aluminide among them. They were listed beforehand, but the model was then changed after runs on closely related cycles, and a few weren't calculated. In rev-vdW-DF2 it grew the metal in 13 of 15 that did (7 if every adsorbate crowds every other, and 4 in RPBE), though two of those were only a Cu precursor's own decomposition. The count stayed at 13 until more of nitrogen's steps were added, which made it 14, but that came after these results had been seen, so the gain is no test. It grew the metal in just 2 of 12 more that had been set aside as poorer tests. It grew a conducting nitride in 2 of 10 that did, and only from 450 °C. Of 28 that gave an oxide, another nitride or nothing, it wrongly grew the conductor in 11 (4 with that crowding), and nothing in 14. With O₂ or O₃ as the only co-reactant, all 12 processes of Co, Cu, Ni and W really gave oxides, but it gave the metal in 7. It was off by a mean 122 K (23% of the absolute temperature; +89 K with its sign) in 11 lowest reported temperatures of growth, most of all on the nitrides, against 79 K for guessing their median. In 11 temperatures of decomposition, many only bounds and none on Cu or Ni, it was off by 264 K (51%; +264 K), or 135 K (26%; +84 K) with graphite, against 66 K. Those figures count as 650 °C the 2 that didn't grow below that, and the 7 that didn't decompose (1 with graphite)."], "members": [{"member": "Ir(C2H4)2Cp", "note": "No temperature can be given in RPBE. Any metal from the precursor by itself grows at this compound face's rates, though it would soon cover the face, so such growth may be false. The precursor's carbon has no sink in the model's main runs, so any that stays shuts the face, and limits the growth by assumption. A lack of deposition by the precursor alone, or a window's upper end, is therefore no sign that it's stable. In the other limit, if its carbon can also become graphite with no barrier, which may be too easy, the precursor alone first goes on depositing at 400 °C in rev-vdW-DF2. Only bare C atoms and chains become graphite, so any other fragments can jam the face, and delay that by over 100 K.", "rev-vdW-DF2": 723.0, "r²SCAN+rVV10": 748.0, "optB88-vdW": 698.0}, {"member": "Ir(CH2CHCH2)(CO)3", "note": "Any metal from the precursor by itself grows at this compound face's rates, though it would soon cover the face, so such growth may be false. The precursor's carbon has no sink in the model's main runs, so any that stays shuts the face, and limits the growth by assumption. A lack of deposition by the precursor alone, or a window's upper end, is therefore no sign that it's stable. In the other limit, if its carbon can also become graphite with no barrier, which may be too easy, the precursor alone first goes on depositing at 225 °C in rev-vdW-DF2. Only bare C atoms and chains become graphite, so any other fragments can jam the face, and delay that by over 100 K.", "rev-vdW-DF2": 498.0, "optB88-vdW": 498.0}, {"member": "Ir(CH2CHCH2)3", "note": "No temperature can be given in RPBE. Any metal from the precursor by itself grows at this compound face's rates, though it would soon cover the face, so such growth may be false. The precursor's carbon has no sink in the model's main runs, so any that stays shuts the face, and limits the growth by assumption. A lack of deposition by the precursor alone, or a window's upper end, is therefore no sign that it's stable. In the other limit, if its carbon can also become graphite with no barrier, which may be too easy, the precursor alone first goes on depositing at 225 °C in rev-vdW-DF2. Only bare C atoms and chains become graphite, so any other fragments can jam the face, and delay that by over 100 K.", "rev-vdW-DF2": 498.0}, {"member": "Ir(EtCp)(cod)", "note": "No temperature can be given in rev-vdW-DF2, r²SCAN+rVV10 and RPBE. Any metal from the precursor by itself grows at this compound face's rates, though it would soon cover the face, so such growth may be false. The precursor's carbon has no sink in the model's main runs, so any that stays shuts the face, and limits the growth by assumption. A lack of deposition by the precursor alone, or a window's upper end, is therefore no sign that it's stable. In the other limit, if its carbon can also become graphite with no barrier, which may be too easy, the precursor alone first goes on depositing at 500 °C in rev-vdW-DF2. Only bare C atoms and chains become graphite, so any other fragments can jam the face, and delay that by over 100 K.", "optB88-vdW": 798.0}, {"member": "Ir(Me-amd)(CO)2", "note": "Any metal from the precursor by itself grows at this compound face's rates, though it would soon cover the face, so such growth may be false. As the precursor lands, a ligand already lets go of much of its hold on the metal, so its binding includes that, and its first barriers aren't those of the whole molecule. Whether a search finds such a form is partly chance, and can make similar precursors' binding differ by over 2 eV. The precursor's carbon has no sink in the model's main runs, so any that stays shuts the face, and limits the growth by assumption. A lack of deposition by the precursor alone, or a window's upper end, is therefore no sign that it's stable. In the other limit, if its carbon can also become graphite with no barrier, which may be too easy, the precursor alone first goes on depositing at 225 °C in rev-vdW-DF2. Only bare C atoms and chains become graphite, so any other fragments can jam the face, and delay that by over 100 K.", "rev-vdW-DF2": 498.0, "r²SCAN+rVV10": 573.0, "optB88-vdW": 448.0, "RPBE": 448.0}, {"member": "Ir(acac)(CO)2", "note": "No temperature can be given in r²SCAN+rVV10, optB88-vdW and RPBE. With shared crowding, 873 K. Any metal from the precursor by itself grows at this compound face's rates, though it would soon cover the face, so such growth may be false. As the precursor lands, a ligand already lets go of much of its hold on the metal, so its binding includes that, and its first barriers aren't those of the whole molecule. Whether a search finds such a form is partly chance, and can make similar precursors' binding differ by over 2 eV. The precursor's carbon has no sink in the model's main runs, so any that stays shuts the face, and limits the growth by assumption. A lack of deposition by the precursor alone, or a window's upper end, is therefore no sign that it's stable. In the other limit, if its carbon can also become graphite with no barrier, which may be too easy, the precursor alone first goes on depositing at 550 °C in rev-vdW-DF2. Only bare C atoms and chains become graphite, so any other fragments can jam the face, and delay that by over 100 K. Near or below the simulated amounts of O*, DFT's layers rebuild the face or react, so their saturation is unsure, and a real face may go on reacting.", "rev-vdW-DF2": 823.0}, {"member": "Ir(acac)3", "note": "No temperature can be given in RPBE. Any metal from the precursor by itself grows at this compound face's rates, though it would soon cover the face, so such growth may be false. The precursor's carbon has no sink in the model's main runs, so any that stays shuts the face, and limits the growth by assumption. A lack of deposition by the precursor alone, or a window's upper end, is therefore no sign that it's stable. In the other limit, if its carbon can also become graphite with no barrier, which may be too easy, the precursor alone first goes on depositing at 250 °C in rev-vdW-DF2. Only bare C atoms and chains become graphite, so any other fragments can jam the face, and delay that by over 100 K.", "r²SCAN+rVV10": 598.0, "optB88-vdW": 623.0}, {"member": "IrCl(CO)3", "note": "Any metal from the precursor by itself grows at this compound face's rates, though it would soon cover the face, so such growth may be false. The precursor's carbon has no sink in the model's main runs, so any that stays shuts the face, and limits the growth by assumption. A lack of deposition by the precursor alone, or a window's upper end, is therefore no sign that it's stable. In the other limit, if its carbon can also become graphite with no barrier, which may be too easy, the precursor alone first goes on depositing at 325 °C in rev-vdW-DF2. Only bare C atoms and chains become graphite, so any other fragments can jam the face, and delay that by over 100 K. ", "rev-vdW-DF2": 598.0, "r²SCAN+rVV10": 623.0, "optB88-vdW": 623.0, "RPBE": 673.0}, {"member": "IrCl3", "note": "Any metal from the precursor by itself grows at this compound face's rates, though it would soon cover the face, so such growth may be false. In rev-vdW-DF2, if it is as volatile as IrI3, IrCl3's dose is over 10,000 times its vapour pressure at 50 to 600 °C, so it would probably just condense there. The model doesn't let it, so any growth there may be false. Near or below the simulated amounts of Cl*, DFT's layers rebuild the face or react, so their saturation is unsure, and a real face may go on reacting.", "rev-vdW-DF2": 448.0, "RPBE": 373.0}, {"member": "IrCp(CO)2", "note": "With shared crowding, 673 K. Any metal from the precursor by itself grows at this compound face's rates, though it would soon cover the face, so such growth may be false. As the precursor lands, a ligand already lets go of much of its hold on the metal, so its binding includes that, and its first barriers aren't those of the whole molecule. Whether a search finds such a form is partly chance, and can make similar precursors' binding differ by over 2 eV. The precursor's carbon has no sink in the model's main runs, so any that stays shuts the face, and limits the growth by assumption. A lack of deposition by the precursor alone, or a window's upper end, is therefore no sign that it's stable. In the other limit, if its carbon can also become graphite with no barrier, which may be too easy, the precursor alone first goes on depositing at 350 °C in rev-vdW-DF2. Only bare C atoms and chains become graphite, so any other fragments can jam the face, and delay that by over 100 K.", "rev-vdW-DF2": 648.0, "r²SCAN+rVV10": 723.0, "optB88-vdW": 648.0, "RPBE": 698.0}, {"member": "IrF6", "note": "None up to 923 K in rev-vdW-DF2, r²SCAN+rVV10, optB88-vdW and RPBE. Near or below the simulated amounts of F*, DFT's layers rebuild the face or react, so their saturation is unsure, and a real face may go on reacting."}, {"member": "IrH(PF3)4", "note": "None up to 923 K in RPBE. With shared crowding, 873 K. Any metal from the precursor by itself grows at this compound face's rates, though it would soon cover the face, so such growth may be false. Near or below the simulated amounts of P*, DFT's layers rebuild the face or react, so their saturation is unsure, and a real face may go on reacting.", "rev-vdW-DF2": 898.0, "r²SCAN+rVV10": 923.0, "optB88-vdW": 873.0}]}, {"quantity": "the lowest temperature at which one dose of the precursor by itself leaves a C atom a nm² in broken ligands, in K", "methods_and_checks": ["Our own mean-field simulations of thermal ALD on one face of the film, every 25 °C from 50 to 650 °C, with rate constants from plane-wave DFT: rev-vdW-DF2's structures and vibrations, and each functional's single points. Doses are 10 Pa of the precursor for 2 s and 100 Pa of each co-reactant for 10 s. optB88-vdW is close kin to rev-vdW-DF2, and RPBE has no dispersion, which can give a molecule a false barrier to landing. The model has only the film's own surface and buries free carbon only where a quantity says so, so it can miss the decomposition that ends a real window. It assumes that by-products never return, so that an uphill cycle can run, that a dose of Si or B limits itself, and that just one layer of a compound film can react in a cycle, and mixes freely. It also assumes that H and a co-reactant's own species don't crowd the precursor's, though in DFT's layers they do. Many windows rest on that, so a note gives rev-vdW-DF2's value with shared crowding where it differs. Each cycle has its own list of steps, whose choice can change a carbon-bearing precursor's growth hundreds of times, and decide whether there is any. A full layer can jam, since a step's products need their whole size in it, which can give a false lack of growth. Growth can be very sensitive to those sizes: making one residue 7% smaller cut one cycle's a hundredfold, and giving fragments that differ only in H their own sizes, in place of one, moved some onsets by over 200 K, in several functionals alike. Growth counts as the film's where it's near its composition, the precursor doesn't go on depositing with its residues, and no one foreign solid stays favoured, with over one atom a nm² of its foreign elements on the face, through all the doses (in unlimited growth, the precursor's) of the last cycle, or of most of the last ones where they swing. One usually is after some dose, so a real film may be impure. Growth doesn't count as self-limited where a longer dose of the precursor, or of a co-reactant with Al or Zn, was found to raise the deposit steeply, to several layers. All four functionals put every checked deposition from a halide, a carbonyl or RuO4 too far uphill, by about half of its enthalpy's mean size, so a lack of growth, or etching, may be false even where they agree. This model missed our pass mark against published processes (70% of each outcome right, and temperatures within 50 K, better than guessing their median and 75% in order). So did an earlier version, whose cases guided its changes. It ran at its own doses, on flat faces, and is fitted to no case, but wasn't built blind to any. Growth counted, self-limited or not, at any temperature that the paper tried, unless one foreign solid stayed favoured. The figures are rev-vdW-DF2's. Its new cases are too few for a pass. Of 6 processes that grew the metal, it grew it in 3, but all of those are just old cases with one more dose. In 6 that grew an oxide or a nitride, it grew no metal, but nothing else either. For 7 precursors, its temperatures of decomposition were a mean 219 K from the published ones (42% of the absolute temperature; +162 K with its sign), or 120 K (23%; +40 K) if their carbon can become graphite, against 85 K for guessing their median. Many of the published ones are only upper bounds, and one is disputed. On the old cases, which are no test of the changes, it grew the metal in 19 of the 24 that did (RPBE in 4, and rev-vdW-DF2 in 2 if every adsorbate crowds every other), and wrongly in 3 of the 11 that didn't. It was off by 78 K (16%; +58 K) in 18 lowest reported temperatures of growth, against 47 K for guessing, and by 267 K (50%; +255 K) in 8 of decomposition, or 126 K (24%; +37 K) with graphite, against 86 K. Temperatures outside 50 to 650 °C count as those ends, and without graphite 9 of the 15 precursors didn't decompose below 650 °C. Most of the processes that grew the metal burn the ligands of Ru, Rh or Ir, and none confirms the model's growth from a chloride, or of a silicide or an aluminide. The model also missed our pass mark on published processes for Co, Cu, Ni, Pt, W and four nitrides, with no silicide or aluminide among them. They were listed beforehand, but the model was then changed after runs on closely related cycles, and a few weren't calculated. In rev-vdW-DF2 it grew the metal in 13 of 15 that did (7 if every adsorbate crowds every other, and 4 in RPBE), though two of those were only a Cu precursor's own decomposition. The count stayed at 13 until more of nitrogen's steps were added, which made it 14, but that came after these results had been seen, so the gain is no test. It grew the metal in just 2 of 12 more that had been set aside as poorer tests. It grew a conducting nitride in 2 of 10 that did, and only from 450 °C. Of 28 that gave an oxide, another nitride or nothing, it wrongly grew the conductor in 11 (4 with that crowding), and nothing in 14. With O₂ or O₃ as the only co-reactant, all 12 processes of Co, Cu, Ni and W really gave oxides, but it gave the metal in 7. It was off by a mean 122 K (23% of the absolute temperature; +89 K with its sign) in 11 lowest reported temperatures of growth, most of all on the nitrides, against 79 K for guessing their median. In 11 temperatures of decomposition, many only bounds and none on Cu or Ni, it was off by 264 K (51%; +264 K), or 135 K (26%; +84 K) with graphite, against 66 K. Those figures count as 650 °C the 2 that didn't grow below that, and the 7 that didn't decompose (1 with graphite)."], "members": [{"member": "Ir(C2H4)2Cp", "note": "None up to 923 K in RPBE. Perhaps lower in r²SCAN+rVV10. Any metal from the precursor by itself grows at this compound face's rates, though it would soon cover the face, so such growth may be false. The precursor's carbon has no sink in the model's main runs, so any that stays shuts the face, and limits the growth by assumption. A lack of deposition by the precursor alone, or a window's upper end, is therefore no sign that it's stable. In the other limit, if its carbon can also become graphite with no barrier, which may be too easy, the precursor alone first goes on depositing at 400 °C in rev-vdW-DF2. Only bare C atoms and chains become graphite, so any other fragments can jam the face, and delay that by over 100 K.", "r²SCAN+rVV10": 323.0, "optB88-vdW": 498.0}, {"member": "Ir(CH2CHCH2)(CO)3", "note": "Perhaps lower in rev-vdW-DF2, r²SCAN+rVV10, optB88-vdW and RPBE. Any metal from the precursor by itself grows at this compound face's rates, though it would soon cover the face, so such growth may be false. The precursor's carbon has no sink in the model's main runs, so any that stays shuts the face, and limits the growth by assumption. A lack of deposition by the precursor alone, or a window's upper end, is therefore no sign that it's stable. In the other limit, if its carbon can also become graphite with no barrier, which may be too easy, the precursor alone first goes on depositing at 225 °C in rev-vdW-DF2. Only bare C atoms and chains become graphite, so any other fragments can jam the face, and delay that by over 100 K.", "rev-vdW-DF2": 323.0, "r²SCAN+rVV10": 323.0, "optB88-vdW": 323.0, "RPBE": 323.0}, {"member": "Ir(CH2CHCH2)3", "note": "None up to 923 K in RPBE. Perhaps lower in rev-vdW-DF2, r²SCAN+rVV10 and optB88-vdW. With shared crowding, 348 K. Any metal from the precursor by itself grows at this compound face's rates, though it would soon cover the face, so such growth may be false. The precursor's carbon has no sink in the model's main runs, so any that stays shuts the face, and limits the growth by assumption. A lack of deposition by the precursor alone, or a window's upper end, is therefore no sign that it's stable. In the other limit, if its carbon can also become graphite with no barrier, which may be too easy, the precursor alone first goes on depositing at 225 °C in rev-vdW-DF2. Only bare C atoms and chains become graphite, so any other fragments can jam the face, and delay that by over 100 K.", "rev-vdW-DF2": 323.0, "r²SCAN+rVV10": 323.0, "optB88-vdW": 323.0}, {"member": "Ir(EtCp)(cod)", "note": "None up to 923 K in RPBE. Perhaps lower in rev-vdW-DF2, r²SCAN+rVV10 and optB88-vdW. Any metal from the precursor by itself grows at this compound face's rates, though it would soon cover the face, so such growth may be false. The precursor's carbon has no sink in the model's main runs, so any that stays shuts the face, and limits the growth by assumption. A lack of deposition by the precursor alone, or a window's upper end, is therefore no sign that it's stable. In the other limit, if its carbon can also become graphite with no barrier, which may be too easy, the precursor alone first goes on depositing at 500 °C in rev-vdW-DF2. Only bare C atoms and chains become graphite, so any other fragments can jam the face, and delay that by over 100 K.", "rev-vdW-DF2": 323.0, "r²SCAN+rVV10": 323.0, "optB88-vdW": 323.0}, {"member": "Ir(Me-amd)(CO)2", "note": "Perhaps lower in rev-vdW-DF2, r²SCAN+rVV10 and optB88-vdW. Any metal from the precursor by itself grows at this compound face's rates, though it would soon cover the face, so such growth may be false. As the precursor lands, a ligand already lets go of much of its hold on the metal, so its binding includes that, and its first barriers aren't those of the whole molecule. Whether a search finds such a form is partly chance, and can make similar precursors' binding differ by over 2 eV. The precursor's carbon has no sink in the model's main runs, so any that stays shuts the face, and limits the growth by assumption. A lack of deposition by the precursor alone, or a window's upper end, is therefore no sign that it's stable. In the other limit, if its carbon can also become graphite with no barrier, which may be too easy, the precursor alone first goes on depositing at 225 °C in rev-vdW-DF2. Only bare C atoms and chains become graphite, so any other fragments can jam the face, and delay that by over 100 K.", "rev-vdW-DF2": 323.0, "r²SCAN+rVV10": 323.0, "optB88-vdW": 323.0, "RPBE": 373.0}, {"member": "Ir(acac)(CO)2", "note": "Perhaps lower in rev-vdW-DF2, r²SCAN+rVV10, optB88-vdW and RPBE. Any metal from the precursor by itself grows at this compound face's rates, though it would soon cover the face, so such growth may be false. As the precursor lands, a ligand already lets go of much of its hold on the metal, so its binding includes that, and its first barriers aren't those of the whole molecule. Whether a search finds such a form is partly chance, and can make similar precursors' binding differ by over 2 eV. The precursor's carbon has no sink in the model's main runs, so any that stays shuts the face, and limits the growth by assumption. A lack of deposition by the precursor alone, or a window's upper end, is therefore no sign that it's stable. In the other limit, if its carbon can also become graphite with no barrier, which may be too easy, the precursor alone first goes on depositing at 550 °C in rev-vdW-DF2. Only bare C atoms and chains become graphite, so any other fragments can jam the face, and delay that by over 100 K. Near or below the simulated amounts of O*, DFT's layers rebuild the face or react, so their saturation is unsure, and a real face may go on reacting.", "rev-vdW-DF2": 323.0, "r²SCAN+rVV10": 323.0, "optB88-vdW": 323.0, "RPBE": 323.0}, {"member": "Ir(acac)3", "note": "None up to 923 K in RPBE. Any metal from the precursor by itself grows at this compound face's rates, though it would soon cover the face, so such growth may be false. The precursor's carbon has no sink in the model's main runs, so any that stays shuts the face, and limits the growth by assumption. A lack of deposition by the precursor alone, or a window's upper end, is therefore no sign that it's stable. In the other limit, if its carbon can also become graphite with no barrier, which may be too easy, the precursor alone first goes on depositing at 250 °C in rev-vdW-DF2. Only bare C atoms and chains become graphite, so any other fragments can jam the face, and delay that by over 100 K.", "rev-vdW-DF2": 373.0, "r²SCAN+rVV10": 348.0, "optB88-vdW": 423.0}, {"member": "IrCl(CO)3", "note": "None up to 923 K in rev-vdW-DF2, r²SCAN+rVV10, optB88-vdW and RPBE. Any metal from the precursor by itself grows at this compound face's rates, though it would soon cover the face, so such growth may be false. The precursor's carbon has no sink in the model's main runs, so any that stays shuts the face, and limits the growth by assumption. A lack of deposition by the precursor alone, or a window's upper end, is therefore no sign that it's stable. In the other limit, if its carbon can also become graphite with no barrier, which may be too easy, the precursor alone first goes on depositing at 325 °C in rev-vdW-DF2. Only bare C atoms and chains become graphite, so any other fragments can jam the face, and delay that by over 100 K. "}, {"member": "IrCp(CO)2", "note": "Perhaps lower in rev-vdW-DF2, r²SCAN+rVV10 and optB88-vdW. Any metal from the precursor by itself grows at this compound face's rates, though it would soon cover the face, so such growth may be false. As the precursor lands, a ligand already lets go of much of its hold on the metal, so its binding includes that, and its first barriers aren't those of the whole molecule. Whether a search finds such a form is partly chance, and can make similar precursors' binding differ by over 2 eV. The precursor's carbon has no sink in the model's main runs, so any that stays shuts the face, and limits the growth by assumption. A lack of deposition by the precursor alone, or a window's upper end, is therefore no sign that it's stable. In the other limit, if its carbon can also become graphite with no barrier, which may be too easy, the precursor alone first goes on depositing at 350 °C in rev-vdW-DF2. Only bare C atoms and chains become graphite, so any other fragments can jam the face, and delay that by over 100 K.", "rev-vdW-DF2": 323.0, "r²SCAN+rVV10": 323.0, "optB88-vdW": 323.0, "RPBE": 348.0}]}, {"quantity": "the lowest temperature at which the precursor by itself goes on depositing if its carbon can also become graphite with no barrier, in K", "methods_and_checks": ["Our own mean-field simulations of thermal ALD on one face of the film, every 25 °C from 50 to 650 °C, with rate constants from plane-wave DFT: rev-vdW-DF2's structures and vibrations, and each functional's single points. Doses are 10 Pa of the precursor for 2 s and 100 Pa of each co-reactant for 10 s. optB88-vdW is close kin to rev-vdW-DF2, and RPBE has no dispersion, which can give a molecule a false barrier to landing. The model has only the film's own surface and buries free carbon only where a quantity says so, so it can miss the decomposition that ends a real window. It assumes that by-products never return, so that an uphill cycle can run, that a dose of Si or B limits itself, and that just one layer of a compound film can react in a cycle, and mixes freely. It also assumes that H and a co-reactant's own species don't crowd the precursor's, though in DFT's layers they do. Many windows rest on that, so a note gives rev-vdW-DF2's value with shared crowding where it differs. Each cycle has its own list of steps, whose choice can change a carbon-bearing precursor's growth hundreds of times, and decide whether there is any. A full layer can jam, since a step's products need their whole size in it, which can give a false lack of growth. Growth can be very sensitive to those sizes: making one residue 7% smaller cut one cycle's a hundredfold, and giving fragments that differ only in H their own sizes, in place of one, moved some onsets by over 200 K, in several functionals alike. Growth counts as the film's where it's near its composition, the precursor doesn't go on depositing with its residues, and no one foreign solid stays favoured, with over one atom a nm² of its foreign elements on the face, through all the doses (in unlimited growth, the precursor's) of the last cycle, or of most of the last ones where they swing. One usually is after some dose, so a real film may be impure. Growth doesn't count as self-limited where a longer dose of the precursor, or of a co-reactant with Al or Zn, was found to raise the deposit steeply, to several layers. All four functionals put every checked deposition from a halide, a carbonyl or RuO4 too far uphill, by about half of its enthalpy's mean size, so a lack of growth, or etching, may be false even where they agree. This model missed our pass mark against published processes (70% of each outcome right, and temperatures within 50 K, better than guessing their median and 75% in order). So did an earlier version, whose cases guided its changes. It ran at its own doses, on flat faces, and is fitted to no case, but wasn't built blind to any. Growth counted, self-limited or not, at any temperature that the paper tried, unless one foreign solid stayed favoured. The figures are rev-vdW-DF2's. Its new cases are too few for a pass. Of 6 processes that grew the metal, it grew it in 3, but all of those are just old cases with one more dose. In 6 that grew an oxide or a nitride, it grew no metal, but nothing else either. For 7 precursors, its temperatures of decomposition were a mean 219 K from the published ones (42% of the absolute temperature; +162 K with its sign), or 120 K (23%; +40 K) if their carbon can become graphite, against 85 K for guessing their median. Many of the published ones are only upper bounds, and one is disputed. On the old cases, which are no test of the changes, it grew the metal in 19 of the 24 that did (RPBE in 4, and rev-vdW-DF2 in 2 if every adsorbate crowds every other), and wrongly in 3 of the 11 that didn't. It was off by 78 K (16%; +58 K) in 18 lowest reported temperatures of growth, against 47 K for guessing, and by 267 K (50%; +255 K) in 8 of decomposition, or 126 K (24%; +37 K) with graphite, against 86 K. Temperatures outside 50 to 650 °C count as those ends, and without graphite 9 of the 15 precursors didn't decompose below 650 °C. Most of the processes that grew the metal burn the ligands of Ru, Rh or Ir, and none confirms the model's growth from a chloride, or of a silicide or an aluminide. The model also missed our pass mark on published processes for Co, Cu, Ni, Pt, W and four nitrides, with no silicide or aluminide among them. They were listed beforehand, but the model was then changed after runs on closely related cycles, and a few weren't calculated. In rev-vdW-DF2 it grew the metal in 13 of 15 that did (7 if every adsorbate crowds every other, and 4 in RPBE), though two of those were only a Cu precursor's own decomposition. The count stayed at 13 until more of nitrogen's steps were added, which made it 14, but that came after these results had been seen, so the gain is no test. It grew the metal in just 2 of 12 more that had been set aside as poorer tests. It grew a conducting nitride in 2 of 10 that did, and only from 450 °C. Of 28 that gave an oxide, another nitride or nothing, it wrongly grew the conductor in 11 (4 with that crowding), and nothing in 14. With O₂ or O₃ as the only co-reactant, all 12 processes of Co, Cu, Ni and W really gave oxides, but it gave the metal in 7. It was off by a mean 122 K (23% of the absolute temperature; +89 K with its sign) in 11 lowest reported temperatures of growth, most of all on the nitrides, against 79 K for guessing their median. In 11 temperatures of decomposition, many only bounds and none on Cu or Ni, it was off by 264 K (51%; +264 K), or 135 K (26%; +84 K) with graphite, against 66 K. Those figures count as 650 °C the 2 that didn't grow below that, and the 7 that didn't decompose (1 with graphite)."], "members": [{"member": "Ir(C2H4)2Cp", "note": "No temperature can be given in RPBE. Any metal from the precursor by itself grows at this compound face's rates, though it would soon cover the face, so such growth may be false. The precursor's carbon has no sink in the model's main runs, so any that stays shuts the face, and limits the growth by assumption. A lack of deposition by the precursor alone, or a window's upper end, is therefore no sign that it's stable. In the other limit, if its carbon can also become graphite with no barrier, which may be too easy, the precursor alone first goes on depositing at 400 °C in rev-vdW-DF2. Only bare C atoms and chains become graphite, so any other fragments can jam the face, and delay that by over 100 K.", "rev-vdW-DF2": 673.0, "r²SCAN+rVV10": 723.0, "optB88-vdW": 673.0}, {"member": "Ir(CH2CHCH2)(CO)3", "note": "Any metal from the precursor by itself grows at this compound face's rates, though it would soon cover the face, so such growth may be false. The precursor's carbon has no sink in the model's main runs, so any that stays shuts the face, and limits the growth by assumption. A lack of deposition by the precursor alone, or a window's upper end, is therefore no sign that it's stable. In the other limit, if its carbon can also become graphite with no barrier, which may be too easy, the precursor alone first goes on depositing at 225 °C in rev-vdW-DF2. Only bare C atoms and chains become graphite, so any other fragments can jam the face, and delay that by over 100 K.", "rev-vdW-DF2": 498.0, "optB88-vdW": 498.0}, {"member": "Ir(CH2CHCH2)3", "note": "No temperature can be given in RPBE. Any metal from the precursor by itself grows at this compound face's rates, though it would soon cover the face, so such growth may be false. The precursor's carbon has no sink in the model's main runs, so any that stays shuts the face, and limits the growth by assumption. A lack of deposition by the precursor alone, or a window's upper end, is therefore no sign that it's stable. In the other limit, if its carbon can also become graphite with no barrier, which may be too easy, the precursor alone first goes on depositing at 225 °C in rev-vdW-DF2. Only bare C atoms and chains become graphite, so any other fragments can jam the face, and delay that by over 100 K.", "rev-vdW-DF2": 498.0}, {"member": "Ir(EtCp)(cod)", "note": "No temperature can be given in RPBE. Any metal from the precursor by itself grows at this compound face's rates, though it would soon cover the face, so such growth may be false. The precursor's carbon has no sink in the model's main runs, so any that stays shuts the face, and limits the growth by assumption. A lack of deposition by the precursor alone, or a window's upper end, is therefore no sign that it's stable. In the other limit, if its carbon can also become graphite with no barrier, which may be too easy, the precursor alone first goes on depositing at 500 °C in rev-vdW-DF2. Only bare C atoms and chains become graphite, so any other fragments can jam the face, and delay that by over 100 K.", "rev-vdW-DF2": 773.0, "r²SCAN+rVV10": 798.0, "optB88-vdW": 773.0}, {"member": "Ir(Me-amd)(CO)2", "note": "Any metal from the precursor by itself grows at this compound face's rates, though it would soon cover the face, so such growth may be false. As the precursor lands, a ligand already lets go of much of its hold on the metal, so its binding includes that, and its first barriers aren't those of the whole molecule. Whether a search finds such a form is partly chance, and can make similar precursors' binding differ by over 2 eV. The precursor's carbon has no sink in the model's main runs, so any that stays shuts the face, and limits the growth by assumption. A lack of deposition by the precursor alone, or a window's upper end, is therefore no sign that it's stable. In the other limit, if its carbon can also become graphite with no barrier, which may be too easy, the precursor alone first goes on depositing at 225 °C in rev-vdW-DF2. Only bare C atoms and chains become graphite, so any other fragments can jam the face, and delay that by over 100 K.", "rev-vdW-DF2": 498.0, "r²SCAN+rVV10": 573.0, "optB88-vdW": 448.0, "RPBE": 448.0}, {"member": "Ir(acac)(CO)2", "note": "No temperature can be given in r²SCAN+rVV10, optB88-vdW and RPBE. With shared crowding, 873 K. Any metal from the precursor by itself grows at this compound face's rates, though it would soon cover the face, so such growth may be false. As the precursor lands, a ligand already lets go of much of its hold on the metal, so its binding includes that, and its first barriers aren't those of the whole molecule. Whether a search finds such a form is partly chance, and can make similar precursors' binding differ by over 2 eV. The precursor's carbon has no sink in the model's main runs, so any that stays shuts the face, and limits the growth by assumption. A lack of deposition by the precursor alone, or a window's upper end, is therefore no sign that it's stable. In the other limit, if its carbon can also become graphite with no barrier, which may be too easy, the precursor alone first goes on depositing at 550 °C in rev-vdW-DF2. Only bare C atoms and chains become graphite, so any other fragments can jam the face, and delay that by over 100 K. Near or below the simulated amounts of O*, DFT's layers rebuild the face or react, so their saturation is unsure, and a real face may go on reacting.", "rev-vdW-DF2": 823.0}, {"member": "Ir(acac)3", "note": "No temperature can be given in RPBE. Any metal from the precursor by itself grows at this compound face's rates, though it would soon cover the face, so such growth may be false. The precursor's carbon has no sink in the model's main runs, so any that stays shuts the face, and limits the growth by assumption. A lack of deposition by the precursor alone, or a window's upper end, is therefore no sign that it's stable. In the other limit, if its carbon can also become graphite with no barrier, which may be too easy, the precursor alone first goes on depositing at 250 °C in rev-vdW-DF2. Only bare C atoms and chains become graphite, so any other fragments can jam the face, and delay that by over 100 K.", "r²SCAN+rVV10": 598.0, "optB88-vdW": 623.0}, {"member": "IrCl(CO)3", "note": "Any metal from the precursor by itself grows at this compound face's rates, though it would soon cover the face, so such growth may be false. The precursor's carbon has no sink in the model's main runs, so any that stays shuts the face, and limits the growth by assumption. A lack of deposition by the precursor alone, or a window's upper end, is therefore no sign that it's stable. In the other limit, if its carbon can also become graphite with no barrier, which may be too easy, the precursor alone first goes on depositing at 325 °C in rev-vdW-DF2. Only bare C atoms and chains become graphite, so any other fragments can jam the face, and delay that by over 100 K. ", "rev-vdW-DF2": 598.0, "r²SCAN+rVV10": 623.0, "optB88-vdW": 623.0, "RPBE": 673.0}, {"member": "IrCp(CO)2", "note": "With shared crowding, 648 K. Any metal from the precursor by itself grows at this compound face's rates, though it would soon cover the face, so such growth may be false. As the precursor lands, a ligand already lets go of much of its hold on the metal, so its binding includes that, and its first barriers aren't those of the whole molecule. Whether a search finds such a form is partly chance, and can make similar precursors' binding differ by over 2 eV. The precursor's carbon has no sink in the model's main runs, so any that stays shuts the face, and limits the growth by assumption. A lack of deposition by the precursor alone, or a window's upper end, is therefore no sign that it's stable. In the other limit, if its carbon can also become graphite with no barrier, which may be too easy, the precursor alone first goes on depositing at 350 °C in rev-vdW-DF2. Only bare C atoms and chains become graphite, so any other fragments can jam the face, and delay that by over 100 K.", "rev-vdW-DF2": 623.0, "r²SCAN+rVV10": 673.0, "optB88-vdW": 623.0, "RPBE": 723.0}]}, {"quantity": "the width of the film's window of self-limited growth up to 400 °C, in K (25 for each temperature in it)"}]}